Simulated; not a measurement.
{"series": "Adsorption of the compounds MH3 on Ru(0001), with a full layer of H in fcc hollows", "what_changes": "the central atom M", "about": "These values are gathered from the members' own records, and the series may have further members that aren't given here. A pair of members is compared in the methods that have both. The methods disagree on it if two put it in opposite orders, each by more than any stated margin, and it's otherwise too close to tell if one is within that margin. Signs are counted likewise. A percentage is null where the mean size is within the margin. Agreement between methods doesn't show that they're right.", "quantities": [{"quantity": "adsorption energy, in eV", "methods_and_checks": ["Plane-wave PAW DFT, with one adsorbate in a periodic slab's cell. A learned potential proposed the poses, r²SCAN+rVV10 relaxed the best, and the other functionals took its lowest structure, which they relaxed again on metals and left as it was elsewhere, so another form may be lower in them. Each value is for the lowest structure found in which the adsorbate stays whole, counted from the clean slab and the free adsorbate, and is negative for binding. A member that reacted in every start, or in effect in its lowest structure, is missing. Reactions weren't searched for and no barrier was calculated, so a member with no remark on a lower product may be only metastable too. Members can also differ in their cell, as each one's coverage shows, and unlike surfaces in their slab's thickness and in how fully they're ended."], "members": [{"member": "BH3", "note": "1.0 per nm²; H bonded to the surface's Ru at 1.71 Å; counted from the monomer, though its vapour can be largely dimers; its class is unchecked against measurements", "r²SCAN+rVV10": -1.66, "rev-vdW-DF2": -1.49, "vdW-DF2": -0.61, "RPBE": -1.02}, {"member": "PH3", "note": "1.0 per nm²; P bonded to the surface's Ru at 2.29 Å; its class is unchecked against measurements", "r²SCAN+rVV10": -0.64, "rev-vdW-DF2": -0.52, "vdW-DF2": -0.2, "RPBE": -0.02}, {"member": "AsH3", "note": "1.0 per nm²; As bonded to the surface's Ru at 2.51 Å; its class is unchecked against measurements", "r²SCAN+rVV10": -0.27, "rev-vdW-DF2": -0.18, "vdW-DF2": -0.2, "RPBE": 0.32}], "agreement": {"margin": 0.05, "all methods": {"on_each_member's_sign": {"agree": 1, "disagree": 1, "too_close_to_tell": 1}, "on_each_pair's_order": {"agree": 2, "disagree": 0, "too_close_to_tell": 1}}, "rev-vdW-DF2 against r²SCAN+rVV10": {"on_each_member's_sign": {"agree": 3, "disagree": 0}, "on_each_pair's_order": {"agree": 3, "disagree": 0}, "mean_difference": 0.127, "mean_absolute_difference_as_percent_of_the_mean_size": 14.8, "mean_absolute_difference_in_changes_between_members_as_percent_of_their_mean_size": 5.8}, "vdW-DF2 against r²SCAN+rVV10": {"on_each_member's_sign": {"agree": 3, "disagree": 0}, "on_each_pair's_order": {"agree": 2, "disagree": 0, "too_close_to_tell": 1}, "mean_difference": 0.52, "mean_absolute_difference_as_percent_of_the_mean_size": 60.7, "mean_absolute_difference_in_changes_between_members_as_percent_of_their_mean_size": 70.5}, "RPBE against r²SCAN+rVV10": {"on_each_member's_sign": {"agree": 1, "disagree": 1, "too_close_to_tell": 1}, "on_each_pair's_order": {"agree": 3, "disagree": 0}, "mean_difference": 0.617, "mean_absolute_difference_as_percent_of_the_mean_size": 72.0, "mean_absolute_difference_in_changes_between_members_as_percent_of_their_mean_size": 3.6}}}]}